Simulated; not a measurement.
{"formula": "BaCaZnAs2", "space_group": "Cmc2_1", "property": "effective masses", "method": {"name": "r²SCAN+rVV10 without spin–orbit coupling or phonons, as the bare bands' conductivity masses, averaged over each edge's carriers at 300 K", "program": "The DFT code and BoltzTraP2 26.3.1", "known_error": "In our tests against HSE06 with spin–orbit coupling, r²SCAN's mean masses were 8% off for the electrons of 12 semiconductors and 13% off for the holes of nine, which were mostly too light."}, "notes": ["A carrier's mass is the harmonic mean over directions.", "The distance to the next band is the least at one k-point, among the states within 0.1 eV of the edge.", "Coordinates of k are in the reciprocal axes of the conventional cell."], "caution": "The crystal's structure or ground state is in some doubt; see the notes after the results.", "values": {"electron_mass_mₑ": 0.33, "electron_masses_by_direction_mₑ": {"along a": 0.15, "along c": 0.65, "along b": 1.0}, "electron_density_of_states_mass_mₑ": 0.45, "effective_density_of_conduction_states_at_300_K_per_cm3": 7.5e+18, "conduction_bottom_at": "zone-boundary point k = (0, 1, 0)", "distance_to_the_next_conduction_band_eV": 1.09, "hole_mass_mₑ": 0.49, "hole_masses_by_direction_mₑ": {"along c": 0.25, "along a": 0.64, "along b": 1.6}, "hole_density_of_states_mass_mₑ": 0.83, "effective_density_of_valence_states_at_300_K_per_cm3": 1.9e+19, "valence_top_at": "Γ", "distance_to_the_next_valence_band_eV": 0.0}, "structure": {"cell": {"a": 4.327, "b": 17.239, "c": 7.05}, "sites": [["Ba", "4a", 0, 0.2016, 0], ["Ca", "4a", 0, 0.023, 0.2969], ["Zn", "4a", 0, 0.4111, 0.1373], ["As", "4a", 0, 0.1578, 0.5457], ["As", "4a", 0, 0.4442, 0.5086]], "relaxed_in": "r²SCAN+rVV10", "starting_structure": "a guess, made by putting other elements into another crystal's structure, and relaxing or resizing it with learned potentials"}, "ground_state": {"method": "r²SCAN+rVV10", "program": "dft", "energy_above_hull_meV_per_atom": 0, "magnetic_order": "none"}, "notes_on_the_results": {"notes": ["The remaining notes are on the crystal's structure and ground state.", "At its size, the gap in r²SCAN+rVV10 is typically 20 to 40% too narrow, by our tests, and can be under half the real one."]}, "run_times": {"this_property": ["r²SCAN+rVV10 single point with band energies, 6 runs (10 atoms, 120 k-points): from 14 s (bands at 42 k-points) to 28 s (bands at 251 k-points) on 16 vCPUs (AMD EPYC), summing to 2.1 min.", "r²SCAN+rVV10 single point with band energies (10 atoms, 120 k-points, bands at 1 k-point): 19 s on 4 vCPUs (AMD EPYC).", "BoltzTraP2, band interpolation and Boltzmann transport (10 atoms, 5 bands, 622 irreducible k-points): 20 s on 4 vCPUs (AMD EPYC).", "Together these used 36 vCPU-minutes."]}}